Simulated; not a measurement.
{"series": "A film of polar (Pca2₁) Hf₀.₅Zr₀.₅O₂ (001), 8 cation planes thick, at the polar bulk's lattice, between Co-ended CoSi₂(001) electrodes, polarised upwards, with one O vacancy", "what_changes": "the defect's depth, from the bottom", "about": "These values are gathered from the members' own records, and the series may have further members that aren't given here. A pair of members is compared in the methods that have both. The methods disagree on it if two put it in opposite orders, each by more than any stated margin, and it's otherwise too close to tell if one is within that margin. Signs are counted likewise. A percentage is null where the mean size is within the margin. Agreement between methods doesn't show that they're right.", "quantities": [{"quantity": "the energy to make the defect, in eV, against half of O₂", "methods_and_checks": ["Each is a shorted, periodic stack at 0 K, relaxed in r²SCAN+rVV10 in VASP from one domain, with interfaces that the learned potential PET-MAD proposed. The other methods are single points on that structure. The electrodes are strained onto the film, by amounts and in cells that can differ between members. An alloy is one ordered arrangement. A stack with an electrode of pure Fe, Co or Ni has collinear spin, and any other has no spin, even if it's magnetic. A defect can trade electrons with the electrodes, and a charged one is then a sheet of charge, which can cost more than a dilute one would. These energies have no measured values to be checked against. Faces of nearly the same energy can have very different barriers, and the search can miss a lower one. Between HfO₂, Hf₀.₅Zr₀.₅O₂ and ZrO₂ on one electrode, beyond the usual shift between those films, 30% of the barriers differed by over 0.25 eV (14% of their mean), and the worst by 2.5 eV, which can reverse the change on switching. So such a difference may come from the face that was found, and not from the film or electrode."], "members": [{"member": "in the outermost layer at the bottom face", "note": "There is one in 53 Å², and the emptied site is -1.3 Å above the bottom cation plane.", "r²SCAN+rVV10": 4.49, "PBEsol": 4.0, "LDA": 4.35, "RPBE": 3.84}, {"member": "in the outermost layer at the top face", "note": "There is one in 53 Å², and the emptied site is 17.4 Å above the bottom cation plane.", "r²SCAN+rVV10": 5.12, "PBEsol": 4.69, "LDA": 5.16, "RPBE": 4.19}], "agreement": {"margin": 0.05, "all methods": {"on_each_member's_sign": {"agree": 2, "disagree": 0}, "on_each_pair's_order": {"agree": 1, "disagree": 0}}, "PBEsol against r²SCAN+rVV10": {"on_each_member's_sign": {"agree": 2, "disagree": 0}, "on_each_pair's_order": {"agree": 1, "disagree": 0}, "mean_difference": -0.46, "mean_absolute_difference_as_percent_of_the_mean_size": 9.6, "mean_absolute_difference_in_changes_between_members_as_percent_of_their_mean_size": 9.5}, "LDA against r²SCAN+rVV10": {"on_each_member's_sign": {"agree": 2, "disagree": 0}, "on_each_pair's_order": {"agree": 1, "disagree": 0}, "mean_difference": -0.05, "mean_absolute_difference_as_percent_of_the_mean_size": 1.9, "mean_absolute_difference_in_changes_between_members_as_percent_of_their_mean_size": 28.6}, "RPBE against r²SCAN+rVV10": {"on_each_member's_sign": {"agree": 2, "disagree": 0}, "on_each_pair's_order": {"agree": 1, "disagree": 0}, "mean_difference": -0.79, "mean_absolute_difference_as_percent_of_the_mean_size": 16.4, "mean_absolute_difference_in_changes_between_members_as_percent_of_their_mean_size": 44.4}}}]}